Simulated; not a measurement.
{"formula": "FrAsSe3", "space_group": "P2_1", "property": "band gap", "method": {"name": "HSE06, without phonons or spin–orbit coupling, but for the values that name the coupling", "program": "dft", "known_error": "In our tests on 150 semiconductors to which it gave 1 to 4 eV, HSE06 missed the measured gap by 0.3 eV on average, and was up to about 1 eV too narrow in ionic ones."}, "notes": ["HSE06's band edges were sought on its k-mesh, at points where the ground state's bands lie at or near their edges, and where its own levels pointed to a narrower gap. So a place that symmetry doesn't fix is usually taken from those bands, and is only rough.", "The change that spin–orbit coupling makes to the gap is from HSE06 made self-consistent with it.", "In our tests on 16 gaps under 4 eV, HSE06 with the coupling was 0.2 eV narrower than measured on average, and it can be 1 eV narrower in an ionic crystal.", "Coordinates of k are in the reciprocal axes of the conventional cell.", "The remaining notes are on the crystal's structure and ground state.", "Nearly all the compounds of Fr from which the hull is built are copies of like elements' compounds, so a missing competing phase is likelier than usual."], "structure": {"cell": {"a": 5.024, "b": 7.959, "c": 8.714, "beta": 99.73}, "sites": [["Fr", "2a", 0.0622, 0, 0.1864], ["As", "2a", 0.2809, 0.0511, 0.7544], ["Se", "2a", 0.0897, 0.405, 0.4165], ["Se", "2a", 0.4163, 0.6149, 0.4406], ["Se", "2a", 0.4852, 0.8349, 0.8991]], "relaxed_in": "r²SCAN+rVV10", "starting_structure": "a guess, made by putting other elements into another crystal's structure, with its cell estimated from like compounds, by learned potentials and a fit to DFT's volumes"}, "values": {"band_gap_eV": 2.15, "gap_type": "direct", "valence_top_at": "near k = (0.34, 0, −0.59)", "conduction_bottom_at": "near k = (0.34, 0, −0.59)", "least_direct_gap_eV": 2.15, "band_gap_with_spin_orbit_eV": 2.05, "gap_type_with_spin_orbit": "indirect, but nearly direct", "least_direct_gap_with_spin_orbit_eV": 2.06}, "ground_state": {"method": "r²SCAN+rVV10", "program": "dft", "energy_above_hull_meV_per_atom": 0, "band_gap_eV": 1.65, "band_gap_with_spin_orbit_eV": 1.56, "magnetic_order": "none"}, "run_times": {"this_property": ["HSE06 single point with band energies, 2 runs (10 atoms): 23 s (18 k-points, bands at 2 k-points) and 37 s (36 k-points, bands at 9 k-points) on 32 vCPUs (Intel Xeon).", "HSE06+SOC single point with band energies (10 atoms, 18 k-points, bands at 2 k-points): 16 min on 32 vCPUs (Intel Xeon).", "Together these used 9.3 vCPU-hours."]}}